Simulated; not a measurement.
{"material": "R-3 CaSnO₃(01-12) on Fm-3m CaF₂(110)", "family": "junctions of semiconductors and insulators", "design": {"substrate": "CaF2", "film": "CaSnO3 R-3", "fit": 1}, "method": "One abrupt interface between two stoichiometric slabs in vacuum, at 0 K, with the film strained to the substrate. Indices are on the axes of each space group's standard setting. Each crystal was relaxed beforehand in r²SCAN+rVV10 in VASP. The learned potential PET-MAD ranked its faces and endings, and with D3 chose the arrangement, and but for magnetic metals and some other magnets set the film's thinning and inner displacements and each slab's far face, which DFT holds as they are. r²SCAN+rVV10 in our DFT code (PAW, 480 eV, dipole correction) relaxed up to 6 Å on each side of the interface, and the same atoms of each slab alone, for up to three pairs of endings. The values are those of the pair with the highest work of separation less the cost of its two cuts, which is the potential's less what the bare slabs gain in DFT. Band edges are those of the unstrained bulk crystals in HSE06, plus any spin–orbit shift from r²SCAN in VASP, lined up by the atoms' potentials in each slab's middle, and followed to the interface along any field there.", "check_against_measurements": {"summary": "The valence offsets were compared with published measurements on 103 pairs, whatever face was measured, and the conduction offsets on 40, many of them derived from measured gaps. They were 0.91 and 0.93 eV off (root mean square). Half of the valence offsets were within 0.38 eV, but 19 missed by over 1 eV, and the worst by 3.9 eV. Sorted afterwards, those with a face that is said to be made neutral by a partly filled plane, or with a warning of a field, did no better than predicting no change, and those with a gap of over 6 eV were about 1.2 eV off. The work and the dipole are unchecked. About a fifth of the library was added after this comparison: most of its magnets, ordered alloys and semimetals, every crystal of over 24 atoms, and those with Pr, Nd or a noble gas.", "properties": {"valence offset": {"bar": "missed, with a mean error in a change of 0.92 eV, against a bar of 0.35 and 1.76 for predicting no change", "least_change_taken_as_resolved": "0.95 eV"}, "conduction offset": {"bar": "missed, with a mean error in a change of 0.70 eV, against a bar of 0.35 and 1.42 for predicting no change", "least_change_taken_as_resolved": "0.95 eV"}}}, "known_limit": "Our DFT code often warns that a k-mesh, which is shifted off Γ, lacks the crystal's symmetry. For 107 bulk crystals with that warning, the HSE06 gaps were within 0.1 eV of VASP's. Its effect on the slabs is untested.", "warnings": ["Nothing tests how far the two crystals would react in time, or whether this interface could be grown. Other faces, endings or oxygen contents can give very different values."], "caution": "Some of these results are doubtful; see the notes after them.", "substrate": {"formula": "CaF2", "space_group": "Fm-3m", "lattice_lengths_A": [5.427, 5.427, 5.427], "face": "(110)", "cells_in_the_ending": 1, "outer_planes_before_relaxing": "CaF₂, CaF₂ at 1.9 Å", "on_the_relaxed_bare_face": "each element's outermost atom lies at a depth of 0.0 Å for F and 0.2 Å for Ca", "hse06_gap_eV": 9.49, "r2scan_rvv10_gap_without_spin_orbit_coupling_eV": 7.94, "spin_orbit_coupling_included": false, "bare_ionisation_energy_eV": 8.78, "bare_electron_affinity_eV": -0.71}, "film": {"formula": "CaSnO3", "space_group": "R-3", "lattice_lengths_A": [5.504, 5.504, 15.254], "face": "(01-12)", "cells_in_the_ending": 1, "outer_planes_before_relaxing": "O₂, CaSn at 0.5 Å, O₂ at 1.3 Å, CaSnO at 2.2 Å", "on_the_relaxed_bare_face": "each element's outermost atom lies at a depth of 0.0 Å for O, 0.3 Å for Ca and 0.7 Å for Sn", "note": "The lattice lengths are the unstrained crystal's, and the bare levels the strained film's.", "hse06_gap_eV": 4.8, "r2scan_rvv10_gap_without_spin_orbit_coupling_eV": 3.74, "spin_orbit_coupling_included": true, "bare_ionisation_energy_eV": 6.84, "bare_electron_affinity_eV": 2.04}, "fit": "2 cells of CaSnO₃(01-12) on 3 of CaF₂(110), with [2-1-10] along [001], in 62.5 Å² and 190 atoms; the film is strained by −1.4% and −4.0% in the plane and +2.8% along its normal", "values": {"valence_offset_eV": 2.65, "conduction_offset_eV": -2.04, "work_of_separation_J_per_m2": 1.09, "shortest_distance_across_A": 2.06, "interface_dipole_eV": 0.71, "alignment": "straddling (type I), with the lower conduction edge in CaSnO₃ and the higher valence edge in CaSnO₃"}, "standard_errors": {}, "definitions": {"valence_offset_eV": "The film's valence edge less the substrate's.", "conduction_offset_eV": "The film's conduction edge less the substrate's.", "work_of_separation_J_per_m2": "The energy to part the interface into two relaxed slabs, with the film still strained.", "shortest_distance_across_A": "The shortest distance between an atom of the substrate and one of the film.", "interface_dipole_eV": "How far joining raises the film's levels against the substrate's, from where a common vacuum level puts them."}, "search": ["the learned potential PET-MAD, with D3's dispersion, relaxed 32 placings, and has a work of separation of 1.18 J/m² for this one", "CaF₂ ends, before relaxing and in one cell of its face, in CaF₂, CaF₂ at 1.9 Å", "CaSnO₃ ends, before relaxing and in one cell of its face, in O₂, CaSn at 0.5 Å, O₂ at 1.3 Å, CaSnO at 2.2 Å"], "other_endings": [], "bonding": "shortest distance across 2.06 Å (Sn–F, the film's atom first); contacts within 1.17 times their covalent radii and 0.7 Å of both atoms' shortest: Sn–F 3.2 per nm² at 2.06–2.17 Å, O–Ca 6.4 per nm² at 2.25–2.50 Å, Ca–F 3.2 per nm² at 2.25–2.34 Å, Ca–Ca 1.6 per nm² at 3.03 Å", "structure": {"cell_A": [[0.0, 5.427, 0.0], [-11.512, 0.0, 0.0], [0.0, 0.0, 51.84]], "symbols": "Ca F F Ca F F Ca F F Ca F F Ca F F Ca F F Ca F F Ca F F Ca F F Ca F F Ca F F Ca F F Ca F F Ca F F Ca F F Ca F F Ca F F Ca F F Ca F F Ca F F Ca F F Ca F F Ca F F Ca F F Ca F F Ca F F Ca F F Ca F F Ca F F Ca F F O O Ca Sn O O Sn Ca O O O O Ca Sn O O Sn Ca O O O O Ca Sn O O Sn Ca O O O O Ca Sn O O Sn Ca O O O O Ca Sn O O Sn Ca O O O O Ca Sn O O Sn Ca O O O O Ca Sn O O Sn Ca O O O O Ca Sn O O Sn Ca O O O O Ca Sn O O Sn Ca O O O O Ca Sn O O Sn Ca O O", "substrate_atoms": 90, "positions_from_the_learned_potential_A": [[-5.75, 2.71, 6.79], [-7.67, 4.0, 6.61], [-7.67, 1.43, 6.6], [-7.67, 5.43, 8.46], [-5.75, 1.35, 8.56], [-5.75, 4.08, 8.57], [-5.76, 2.71, 10.48], [-7.67, 4.07, 10.45], [-7.67, 1.35, 10.45], [-7.67, 0.0, 12.38], [-5.76, 1.36, 12.38], [-5.76, 4.07, 12.38], [-5.76, 2.71, 14.3], [-7.67, 4.07, 14.3], [-7.67, 1.36, 14.3], [-7.67, 0.0, 16.22], [-5.76, 1.36, 16.22], [-5.76, 4.07, 16.22], [-5.76, 2.71, 18.13], [-7.67, 4.07, 18.13], [-7.67, 1.36, 18.13], [-7.69, 0.0, 20.01], [-5.71, 1.32, 20.1], [-5.73, 4.05, 20.07], [-5.94, 2.61, 21.95], [-7.69, 4.04, 21.83], [-7.91, 1.39, 21.98], [-7.64, 5.38, 23.69], [-5.59, 0.55, 22.88], [-6.13, 3.6, 24.03], [-1.92, 2.71, 6.79], [-3.83, 4.0, 6.61], [-3.83, 1.43, 6.6], [-3.84, 5.43, 8.46], [-1.92, 1.35, 8.56], [-1.92, 4.08, 8.57], [-1.92, 2.71, 10.48], [-3.84, 4.07, 10.45], [-3.84, 1.35, 10.45], [-3.84, 0.0, 12.38], [-1.92, 1.36, 12.38], [-1.92, 4.07, 12.38], [-1.92, 2.71, 14.3], [-3.84, 4.07, 14.3], [-3.84, 1.36, 14.3], [-3.84, 0.0, 16.22], [-1.92, 1.36, 16.22], [-1.92, 4.07, 16.22], [-1.92, 2.71, 18.13], [-3.84, 4.07, 18.13], [-3.84, 1.36, 18.13], [-3.79, 5.37, 20.11], [-1.88, 1.38, 20.02], [-1.94, 4.04, 20.08], [-1.84, 2.64, 21.96], [-3.9, 3.52, 22.05], [-2.8, 0.57, 22.28], [-3.89, 4.86, 23.9], [-3.85, 1.63, 24.73], [-1.62, 3.65, 24.06], [-9.59, 2.71, 6.79], [-11.51, 4.0, 6.61], [-11.51, 1.43, 6.6], [-11.51, 5.43, 8.46], [-9.59, 1.35, 8.56], [-9.59, 4.08, 8.57], [-9.59, 2.71, 10.48], [-11.51, 4.07, 10.45], [-11.51, 1.35, 10.45], [0.0, 0.0, 12.38], [-9.59, 1.36, 12.38], [-9.59, 4.07, 12.38], [-9.59, 2.71, 14.3], [0.0, 4.07, 14.3], [-11.51, 1.36, 14.3], [-11.51, 0.0, 16.22], [-9.59, 1.36, 16.22], [-9.59, 4.07, 16.22], [-9.59, 2.71, 18.13], [-11.51, 4.07, 18.13], [0.0, 1.36, 18.13], [-0.03, 5.42, 20.03], [-9.67, 1.39, 20.07], [-9.62, 4.11, 20.03], [-9.67, 2.82, 21.94], [-0.06, 4.13, 21.95], [-11.46, 1.38, 22.26], [-11.47, 5.38, 24.02], [-9.59, 1.39, 24.45], [-9.57, 4.23, 23.66], [-9.77, 4.09, 45.24], [-1.21, 5.22, 44.9], [-10.64, 0.7, 44.98], [-2.27, 3.55, 44.55], [-0.69, 2.36, 44.11], [-9.03, 1.84, 43.8], [-1.69, 0.79, 43.09], [-10.59, 3.49, 42.96], [-8.36, 4.42, 42.7], [-11.28, 0.19, 42.51], [-1.66, 1.49, 41.14], [-10.38, 2.65, 40.82], [-2.44, 3.55, 40.66], [-11.27, 0.85, 40.56], [-9.73, 5.17, 39.84], [-0.81, 4.69, 39.64], [-10.78, 3.57, 38.93], [-2.36, 0.85, 38.77], [-0.18, 1.77, 38.66], [-8.87, 2.93, 38.36], [-10.76, 4.21, 36.97], [-2.19, 5.37, 36.67], [-0.01, 0.87, 36.56], [-8.85, 3.57, 36.4], [-1.55, 2.45, 35.69], [-9.9, 1.98, 35.48], [-8.36, 0.86, 34.77], [-11.44, 3.56, 34.62], [-9.26, 4.49, 34.51], [-0.69, 0.22, 34.2], [-2.58, 1.5, 32.81], [-11.28, 2.66, 32.51], [-9.1, 3.58, 32.4], [-0.67, 0.86, 32.24], [-10.64, 5.17, 31.53], [-1.72, 4.69, 31.33], [-0.18, 3.58, 30.61], [-9.03, 0.88, 30.49], [-1.06, 1.76, 30.36], [-9.78, 2.96, 30.01], [-0.19, 4.21, 28.68], [-8.91, 0.03, 28.41], [-0.8, 0.88, 28.22], [-9.79, 3.66, 28.04], [-2.4, 2.52, 27.52], [-10.79, 2.1, 27.1], [-9.24, 0.92, 26.51], [-0.93, 3.59, 26.28], [-10.41, 4.73, 26.27], [-1.59, 0.36, 25.89], [-4.02, 4.09, 45.24], [-6.97, 5.22, 44.9], [-4.89, 0.7, 44.98], [-8.02, 3.55, 44.55], [-6.45, 2.36, 44.11], [-3.28, 1.84, 43.8], [-7.45, 0.79, 43.09], [-4.84, 3.49, 42.96], [-2.61, 4.42, 42.7], [-5.53, 0.19, 42.51], [-7.42, 1.49, 41.14], [-4.62, 2.65, 40.82], [-8.2, 3.55, 40.66], [-5.52, 0.85, 40.56], [-3.98, 5.17, 39.84], [-6.57, 4.69, 39.64], [-5.03, 3.57, 38.93], [-8.11, 0.85, 38.77], [-5.93, 1.77, 38.66], [-3.12, 2.93, 38.36], [-5.0, 4.21, 36.97], [-7.95, 5.37, 36.67], [-5.77, 0.87, 36.56], [-3.1, 3.57, 36.4], [-7.31, 2.45, 35.69], [-4.15, 1.98, 35.48], [-2.6, 0.86, 34.77], [-5.69, 3.56, 34.62], [-3.51, 4.49, 34.51], [-6.45, 0.22, 34.2], [-8.33, 1.5, 32.81], [-5.52, 2.66, 32.51], [-3.34, 3.58, 32.4], [-6.43, 0.86, 32.24], [-4.88, 5.17, 31.53], [-7.48, 4.69, 31.33], [-5.93, 3.58, 30.62], [-3.25, 0.88, 30.47], [-6.84, 1.78, 30.35], [-4.02, 2.96, 30.09], [-5.89, 4.27, 28.67], [-3.02, 5.4, 28.44], [-6.69, 0.9, 28.21], [-3.97, 3.64, 28.14], [-8.21, 2.58, 27.3], [-4.99, 2.02, 27.29], [-3.39, 0.94, 26.6], [-6.44, 3.58, 26.26], [-4.33, 4.59, 26.23], [-7.45, 0.21, 25.95]], "relaxed_positions_A": [[-5.75, 2.71, 6.79], [-7.67, 4.0, 6.61], [-7.67, 1.43, 6.6], [-7.67, 5.43, 8.46], [-5.75, 1.35, 8.56], [-5.75, 4.08, 8.57], [-5.76, 2.71, 10.48], [-7.67, 4.07, 10.45], [-7.67, 1.35, 10.45], [-7.67, 0.0, 12.38], [-5.76, 1.36, 12.38], [-5.76, 4.07, 12.38], [-5.76, 2.71, 14.3], [-7.67, 4.07, 14.3], [-7.67, 1.36, 14.3], [-7.67, 0.0, 16.22], [-5.76, 1.36, 16.22], [-5.76, 4.07, 16.22], [-5.76, 2.71, 18.13], [-7.67, 4.07, 18.13], [-7.67, 1.36, 18.13], [-7.68, -0.0, 20.02], [-5.71, 1.33, 20.08], [-5.73, 4.05, 20.05], [-5.92, 2.6, 21.95], [-7.68, 4.02, 21.8], [-7.9, 1.38, 21.95], [-7.64, 5.38, 23.67], [-5.57, 0.52, 22.81], [-6.14, 3.59, 24.01], [-1.92, 2.71, 6.79], [-3.83, 4.0, 6.61], [-3.83, 1.43, 6.6], [-3.84, 5.43, 8.46], [-1.92, 1.35, 8.56], [-1.92, 4.08, 8.57], [-1.92, 2.71, 10.48], [-3.84, 4.07, 10.45], [-3.84, 1.35, 10.45], [-3.84, 0.0, 12.38], [-1.92, 1.36, 12.38], [-1.92, 4.07, 12.38], [-1.92, 2.71, 14.3], [-3.84, 4.07, 14.3], [-3.84, 1.36, 14.3], [-3.84, 0.0, 16.22], [-1.92, 1.36, 16.22], [-1.92, 4.07, 16.22], [-1.92, 2.71, 18.13], [-3.84, 4.07, 18.13], [-3.84, 1.36, 18.13], [-3.8, 5.36, 20.14], [-1.89, 1.37, 20.0], [-1.94, 4.04, 20.06], [-1.84, 2.63, 21.96], [-3.89, 3.52, 22.02], [-2.81, 0.57, 22.25], [-3.88, 4.86, 23.89], [-3.87, 1.63, 24.68], [-1.61, 3.65, 24.03], [-9.59, 2.71, 6.79], [-11.51, 4.0, 6.61], [-11.51, 1.43, 6.6], [-11.51, 5.43, 8.46], [-9.59, 1.35, 8.56], [-9.59, 4.08, 8.57], [-9.59, 2.71, 10.48], [-11.51, 4.07, 10.45], [-11.51, 1.35, 10.45], [0.0, 0.0, 12.38], [-9.59, 1.36, 12.38], [-9.59, 4.07, 12.38], [-9.59, 2.71, 14.3], [0.0, 4.07, 14.3], [-11.51, 1.36, 14.3], [-11.51, 0.0, 16.22], [-9.59, 1.36, 16.22], [-9.59, 4.07, 16.22], [-9.59, 2.71, 18.13], [-11.51, 4.07, 18.13], [0.0, 1.36, 18.13], [-0.03, 5.42, 20.05], [-9.66, 1.38, 20.05], [-9.62, 4.1, 20.02], [-9.67, 2.8, 21.95], [-0.06, 4.09, 21.91], [-11.46, 1.35, 22.2], [-11.47, 5.4, 24.03], [-9.58, 1.42, 24.38], [-9.58, 4.26, 23.6], [-9.77, 4.1, 45.2], [-1.21, 5.23, 44.85], [-10.64, 0.71, 44.94], [-2.26, 3.56, 44.51], [-0.69, 2.38, 44.07], [-9.03, 1.85, 43.76], [-1.69, 0.8, 43.04], [-10.59, 3.5, 42.92], [-8.36, 4.43, 42.66], [-11.28, 0.2, 42.47], [-1.65, 1.5, 41.1], [-10.37, 2.66, 40.78], [-2.44, 3.56, 40.62], [-11.27, 0.86, 40.52], [-9.73, 5.18, 39.8], [-0.81, 4.7, 39.6], [-10.78, 3.58, 38.89], [-2.35, 0.86, 38.73], [-0.17, 1.78, 38.62], [-8.87, 2.94, 38.32], [-10.76, 4.22, 36.93], [-2.19, 5.38, 36.62], [-0.0, 0.88, 36.52], [-8.85, 3.58, 36.36], [-1.55, 2.46, 35.65], [-9.9, 1.99, 35.44], [-8.35, 0.87, 34.73], [-11.44, 3.57, 34.57], [-9.26, 4.5, 34.46], [-0.69, 0.23, 34.16], [-2.57, 1.51, 32.77], [-11.27, 2.67, 32.47], [-9.09, 3.59, 32.36], [-0.67, 0.87, 32.2], [-10.63, 5.18, 31.49], [-1.72, 4.7, 31.29], [-0.17, 3.59, 30.58], [-9.02, 0.89, 30.46], [-1.06, 1.78, 30.32], [-9.78, 2.96, 29.95], [-0.19, 4.22, 28.63], [-8.92, 0.05, 28.36], [-0.8, 0.91, 28.2], [-9.8, 3.68, 28.0], [-2.41, 2.53, 27.47], [-10.8, 2.12, 27.03], [-9.23, 0.95, 26.48], [-0.94, 3.61, 26.27], [-10.42, 4.75, 26.21], [-1.6, 0.38, 25.81], [-4.01, 4.1, 45.2], [-6.96, 5.23, 44.85], [-4.88, 0.71, 44.94], [-8.02, 3.56, 44.51], [-6.44, 2.38, 44.07], [-3.27, 1.85, 43.76], [-7.44, 0.8, 43.04], [-4.83, 3.5, 42.92], [-2.6, 4.43, 42.66], [-5.52, 0.2, 42.47], [-7.41, 1.5, 41.1], [-4.61, 2.66, 40.78], [-8.19, 3.56, 40.62], [-5.51, 0.86, 40.52], [-3.97, 5.18, 39.8], [-6.57, 4.7, 39.6], [-5.02, 3.58, 38.89], [-8.11, 0.86, 38.73], [-5.93, 1.78, 38.62], [-3.11, 2.94, 38.32], [-5.0, 4.22, 36.93], [-7.94, 5.38, 36.62], [-5.76, 0.88, 36.52], [-3.09, 3.58, 36.36], [-7.3, 2.46, 35.65], [-4.14, 1.99, 35.44], [-2.6, 0.87, 34.73], [-5.68, 3.57, 34.57], [-3.5, 4.5, 34.46], [-6.44, 0.23, 34.16], [-8.33, 1.51, 32.77], [-5.52, 2.67, 32.47], [-3.34, 3.59, 32.36], [-6.42, 0.87, 32.2], [-4.88, 5.18, 31.49], [-7.47, 4.7, 31.29], [-5.93, 3.59, 30.59], [-3.24, 0.88, 30.45], [-6.84, 1.8, 30.31], [-4.02, 2.97, 30.04], [-5.89, 4.28, 28.63], [-3.01, 5.41, 28.39], [-6.69, 0.92, 28.19], [-3.97, 3.65, 28.11], [-8.22, 2.6, 27.25], [-4.99, 2.03, 27.24], [-3.39, 0.95, 26.57], [-6.44, 3.6, 26.24], [-4.33, 4.6, 26.18], [-7.45, 0.23, 25.9]], "largest_force_eV_per_A": 0.066}, "notes_on_the_results": {"warnings": ["The joined cell has rearranged, moving an atom of F in CaF₂ by 2.1 Å, and another search could end elsewhere.", "The crystals have begun to react or mix, and the values include that. These atoms have lost at least half of their shortest bonds to their own crystal, and are bonded to the other: 1 F of CaF₂ (from Ca to Sn)."]}, "run_times": ["structure search with the learned potential PET-MAD and D3 (190 atoms): 502 s on 16 vCPUs (AMD EPYC).", "r²SCAN+rVV10 potentials and edges of a bulk crystal in our DFT code, 2 runs (3 to 10 atoms): 6 to 9 s each on 16 vCPUs (AMD EPYC, Intel Xeon).", "HSE06 band edges of a bulk crystal in our DFT code, 2 runs (3 to 10 atoms): 5 to 25 s each on 16 vCPUs (Intel Xeon).", "r²SCAN+rVV10 relaxation of a slab in our DFT code, 3 runs (90 to 190 atoms): 111 to 870 s each on 16 vCPUs (AMD EPYC).", "r²SCAN+rVV10 single point of a slab in our DFT code, 3 runs (90 to 190 atoms): 50 to 152 s each on 16 vCPUs (AMD EPYC)."]}